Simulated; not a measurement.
{"formula": "La5Mg8Sn8", "space_group": "C2/m", "property": "orbital make-up of the electronic states", "method": {"name": "r²SCAN, with Löwdin's projections of the states", "program": "our DFT code", "known_error": "In our tests on 61 crystals, our DFT code and VASP agreed within 0.05 eV on a centre and 1 point on a share nine times in ten, but another choice of orbitals often changes a share by 10 to 60% of itself, and typically moves a centre by 0.1 eV, or by 0.3 for an early metal's d and 0.7 for a metal's p."}, "notes": ["Our DFT code projects the states on free atoms' orbitals, made orthogonal by Löwdin's method, and our own script averages over energy, so counts and shares are approximate.", "A shell's centre is the mean energy of the middle 80% of its filled states, over all its element's atoms, and its marks are the means around their 10% and 90% points. Its count includes its share of the bonds, so a formally empty shell has one too.", "Energies are from the Fermi level, and states are counted down to −12 eV, or −17 for La 5d, Sn 5s and Sn 5p. A shell may have gaps between its marks, so its centre is a mean and needn't be a level. Weight in a distant band can pull a mark far out, and the centre too.", "Densities of states are of both spins, and are converged to about 5%, except beside narrow peaks and in dips. Those at the Fermi level are averaged over about 0.1 eV, so beside a steep edge they take in its tail.", "The rest of the states lies in shells that aren't named, such as most elements' outer s, or in no orbital, as between the atoms. Most metals' empty p shells aren't projected on, so their neighbours' counts and shares take in part of that weight.", "The d shell of La is wide enough to take in part of the neighbours' states, so its weight in the filled states and at the Fermi level can be too high.", "The f shell of La is empty in the free atom, so its count is mixed in from other states, and its weight in the filled states and at the Fermi level depends much on the projection.", "These states are calculated without spin–orbit coupling, which would split Sn 5p."], "structure": {"cell": {"a": 17.597, "b": 4.818, "c": 14.045, "beta": 92.59}, "sites": [["La", "2a", 0, 0, 0], ["La", "4i", 0.3939, 0, 0.2497], ["La", "4i", 0.4036, 0, 0.5651], ["Mg", "4i", 0.0724, 0, 0.2522], ["Mg", "4i", 0.2007, 0, 0.5675], ["Mg", "4i", 0.2844, 0, 0.7692], ["Mg", "4i", 0.319, 0, 0.9935], ["Sn", "4i", 0.0389, 0, 0.5938], ["Sn", "4i", 0.1629, 0, 0.8931], ["Sn", "4i", 0.2243, 0, 0.3618], ["Sn", "4i", 0.4385, 0, 0.8496]], "relaxed_in": "r²SCAN", "starting_structure": "a guess, made by putting other elements into another crystal's structure, and relaxing or resizing it with learned potentials"}, "values": {"filled_shells": {"La 5d": {"electrons_per_atom": 2.2, "centre_eV": -2.4, "lower_mark_eV": -6.5, "upper_mark_eV": -0.9}, "La 4f": {"electrons_per_atom": 0.2, "centre_eV": -1.55, "lower_mark_eV": -3.9, "upper_mark_eV": -0.4}, "Sn 5s": {"electrons_per_atom": 1.5, "centre_eV": -7.77, "lower_mark_eV": -8.7, "upper_mark_eV": -5.3}, "Sn 5p": {"electrons_per_atom": 3.7, "centre_eV": -2.32, "lower_mark_eV": -4.1, "upper_mark_eV": -1.1}}, "states_at_the_fermi_level_per_eV_per_atom": 0.32, "mean_states_per_eV_per_atom_in_ranges_from_the_fermi_level": {"−1.5 to 0 eV": 0.34, "−0.3 to 0 eV": 0.13, "0 to 0.3 eV": 0.56, "0 to 1.5 eV": 1.05}, "shares_at_the_fermi_level_percent": {"La 5d": 61, "Sn 5p": 19, "La 4f": 5, "Sn 5s": 1, "the rest": 14}, "states_at_the_fermi_level_per_eV_per_atom_of_its_element": {"La 5d": 0.81, "La 4f": 0.068, "Sn 5s": 0.009, "Sn 5p": 0.16}}, "ground_state": {"method": "r²SCAN", "program": "our DFT code", "energy_above_hull_meV_per_atom": 1, "magnetic_order": "none"}, "notes_on_the_results": {"notes": ["Within 1.5 eV of the Fermi level the density of states, per eV and atom and averaged over about 0.1 eV, is highest (4.42) at the upper end of that range. Within 1.5 eV of the Fermi level it is lowest (0.077) at −0.25 eV."]}, "run_times": {"this_property": ["Our DFT code, r²SCAN single point with density of states (21 atoms, 192 k-points, 980-point k-mesh for the density of states): 2.8 min on 16 vCPUs (AMD EPYC)."]}}